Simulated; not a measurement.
{"material": "Fd-3m MgRh₂O₄(100) on I-42d AgAlSe₂(101)", "family": "junctions of semiconductors and insulators", "design": {"substrate": "AgAlSe2", "film": "MgRh2O4", "fit": 1}, "method": "One abrupt interface between two stoichiometric slabs in vacuum, at 0 K, with the film strained to the substrate. Indices are on the axes of each space group's standard setting. Each crystal was relaxed beforehand in r²SCAN+rVV10 in VASP. The learned potential PET-MAD ranked its faces and endings, and with D3 chose the arrangement, and but for magnetic metals and some other magnets set the film's thinning and inner displacements and each slab's far face, which DFT holds as they are. r²SCAN+rVV10 in our DFT code (PAW, 480 eV, dipole correction) relaxed up to 6 Å on each side of the interface, and the same atoms of each slab alone, for up to three pairs of endings. The values are those of the pair with the highest work of separation less the cost of its two cuts, which is the potential's less what the bare slabs gain in DFT. Band edges are those of the unstrained bulk crystals in HSE06, plus any spin–orbit shift from r²SCAN in VASP, lined up by the atoms' potentials in each slab's middle, and followed to the interface along any field there.", "check_against_measurements": {"summary": "The valence offsets were compared with published measurements on 103 pairs, whatever face was measured, and the conduction offsets on 40, many of them derived from measured gaps. They were 0.91 and 0.93 eV off (root mean square). Half of the valence offsets were within 0.38 eV, but 19 missed by over 1 eV, and the worst by 3.9 eV. Sorted afterwards, those with a face that is said to be made neutral by a partly filled plane, or with a warning of a field, did no better than predicting no change, and those with a gap of over 6 eV were about 1.2 eV off. The work and the dipole are unchecked. About a fifth of the library was added after this comparison: most of its magnets, ordered alloys and semimetals, every crystal of over 24 atoms, and those with Pr, Nd or a noble gas.", "properties": {"valence offset": {"bar": "missed, with a mean error in a change of 0.92 eV, against a bar of 0.35 and 1.76 for predicting no change", "least_change_taken_as_resolved": "0.95 eV"}, "conduction offset": {"bar": "missed, with a mean error in a change of 0.70 eV, against a bar of 0.35 and 1.42 for predicting no change", "least_change_taken_as_resolved": "0.95 eV"}}}, "known_limit": "Our DFT code often warns that a k-mesh, which is shifted off Γ, lacks the crystal's symmetry. For 107 bulk crystals with that warning, the HSE06 gaps were within 0.1 eV of VASP's. Its effect on the slabs is untested.", "warnings": ["Nothing tests how far the two crystals would react in time, or whether this interface could be grown. Other faces, endings or oxygen contents can give very different values."], "caution": "Some of these results are doubtful; see the notes after them.", "substrate": {"formula": "AgAlSe2", "space_group": "I-42d", "lattice_lengths_A": [5.976, 5.976, 10.875], "face": "(101)", "cells_in_the_ending": 1, "outer_planes_before_relaxing": "Se, Al at 0.5 Å, Se at 1.1 Å, Al at 1.8 Å", "on_the_relaxed_bare_face": "each element's outermost atom lies at a depth of 0.0 Å for Se, 1.1 Å for Al and 2.9 Å for Ag", "hse06_gap_eV": 2.31, "r2scan_rvv10_gap_without_spin_orbit_coupling_eV": 1.78, "spin_orbit_coupling_included": true, "bare_ionisation_energy_eV": 6.39, "bare_electron_affinity_eV": 4.08}, "film": {"formula": "MgRh2O4", "space_group": "Fd-3m", "lattice_lengths_A": [8.526, 8.526, 8.526], "face": "(100)", "cells_in_the_ending": 1, "outer_planes_before_relaxing": "RhO₂, Mg at 1.1 Å, Rh₂O₄ at 2.2 Å (the cut goes through a plane of Rh₂O₄, and leaves it partly filled, with RhO₂)", "on_the_relaxed_bare_face": "each element's outermost atom lies at a depth of 0.0 Å for O, 0.3 Å for Rh and 1.4 Å for Mg", "note": "The lattice lengths are the unstrained crystal's, and the bare levels the strained film's.", "hse06_gap_eV": 3.12, "r2scan_rvv10_gap_without_spin_orbit_coupling_eV": 1.57, "spin_orbit_coupling_included": true, "bare_ionisation_energy_eV": 6.58, "bare_electron_affinity_eV": 3.46}, "fit": "2 cells of MgRh₂O₄(100) on 2 of AgAlSe₂(101), with [011] along [010], in 74.2 Å² and 218 atoms; the film is strained by +2.9% and −0.9% in the plane and −1.4% along its normal", "values": {"valence_offset_eV": -0.56, "conduction_offset_eV": 0.24, "work_of_separation_J_per_m2": 2.82, "shortest_distance_across_A": 1.71, "interface_dipole_eV": -0.38, "alignment": "straddling (type I), with the lower conduction edge in AgAlSe₂ and the higher valence edge in AgAlSe₂"}, "standard_errors": {}, "definitions": {"valence_offset_eV": "The film's valence edge less the substrate's.", "conduction_offset_eV": "The film's conduction edge less the substrate's.", "work_of_separation_J_per_m2": "The energy to part the interface into two relaxed slabs, with the film still strained.", "shortest_distance_across_A": "The shortest distance between an atom of the substrate and one of the film.", "interface_dipole_eV": "How far joining raises the film's levels against the substrate's, from where a common vacuum level puts them."}, "search": ["the learned potential PET-MAD, with D3's dispersion, relaxed 96 placings of 4 pairs of endings, and has a work of separation of 2.77 J/m² for this one", "AgAlSe₂ ends, before relaxing and in one cell of its face, in Se, Al at 0.5 Å, Se at 1.1 Å, Al at 1.8 Å", "MgRh₂O₄ ends, before relaxing and in one cell of its face, in RhO₂, Mg at 1.1 Å, Rh₂O₄ at 2.2 Å (the cut goes through a plane of Rh₂O₄, and leaves it partly filled, with RhO₂)"], "other_endings": ["in the same DFT with MgRh₂O₄ ending in another arrangement of the same planes, which ranks 0.27 J/m² behind: valence offset −0.70 eV, conduction offset +0.10 eV, dipole −0.49 eV and work of separation 2.51 J/m², with a bare ionisation energy of 6.61 eV for MgRh₂O₄ and O–Al nearest across (its joined cell's furthest atom, of O, moved 2.55 Å; less sure, for next to no gap in the joined cell, states deep in a bare slab's gap, a rearranged joined cell, a rearranged bare slab and the start of a reaction or of mixing)"], "bonding": "shortest distance across 1.71 Å (O–Al, the film's atom first); contacts within 1.17 times their covalent radii and 0.7 Å of both atoms' shortest: O–Al 9.4 per nm² at 1.71–1.84 Å, Rh–Se 8.1 per nm² at 2.40–2.48 Å, Mg–Se 2.7 per nm² at 2.42–2.68 Å", "structure": {"cell_A": [[5.976, 0.0, 0.0], [0.0, 12.409, 0.0], [0.0, 0.0, 57.6]], "symbols": "Ag Se Ag Se Al Se Al Se Ag Se Ag Se Al Se Al Se Ag Se Ag Se Al Se Al Se Ag Se Ag Se Al Se Al Se Ag Se Ag Se Al Se Al Se Ag Se Ag Se Al Se Al Se Ag Se Ag Se Al Se Al Se Ag Se Ag Se Al Se Al Se O Rh O Mg O O Rh Rh O O Mg O O Rh Rh O O Mg O O Rh Rh O O Mg O O Rh Rh O O Mg O O Rh Rh O O Mg O O Rh Rh O O Mg O O Rh Rh O O Mg O O Rh Rh O O Mg O O Rh Rh O O Mg O O Rh Rh O O Mg O Rh O O Rh O Mg O O Rh Rh O O Mg O O Rh Rh O O Mg O O Rh Rh O O Mg O O Rh Rh O O Mg O O Rh Rh O O Mg O O Rh Rh O O Mg O O Rh Rh O O Mg O O Rh Rh O O Mg O O Rh Rh O O Mg O O Rh Rh O O Mg O Rh O", "substrate_atoms": 64, "positions_from_the_learned_potential_A": [[5.74, 1.44, 7.67], [3.87, 2.92, 7.08], [5.64, 4.2, 8.45], [1.63, 0.43, 8.94], [3.07, 2.38, 9.22], [1.74, 4.25, 10.0], [2.99, 6.19, 10.65], [4.47, 1.78, 11.1], [0.0, 3.77, 11.95], [4.26, 5.69, 12.6], [2.99, 1.39, 13.26], [1.49, 3.41, 14.1], [2.99, 5.21, 14.57], [4.7, 0.92, 15.22], [0.0, 2.83, 15.87], [4.48, 4.64, 16.34], [2.99, 0.45, 17.18], [1.28, 2.36, 17.84], [2.99, 4.27, 18.49], [4.48, 0.08, 19.34], [0.0, 1.89, 19.8], [4.7, 3.8, 20.46], [0.0, 5.71, 21.11], [1.49, 1.31, 21.58], [3.07, 3.38, 22.64], [1.26, 5.32, 23.18], [5.73, 1.0, 23.58], [4.81, 3.07, 24.73], [0.54, 4.69, 25.6], [1.79, 1.48, 24.99], [4.62, 2.72, 27.33], [2.88, 4.53, 26.38], [2.75, 7.64, 7.67], [0.88, 9.12, 7.08], [2.65, 10.4, 8.45], [4.62, 6.63, 8.94], [0.08, 8.58, 9.22], [4.72, 10.45, 10.0], [0.0, 12.39, 10.65], [1.49, 7.98, 11.1], [2.99, 9.98, 11.95], [1.28, 11.89, 12.6], [0.0, 7.6, 13.26], [4.48, 9.61, 14.1], [0.0, 11.42, 14.57], [1.71, 7.12, 15.22], [2.99, 9.04, 15.87], [1.49, 10.84, 16.34], [0.0, 6.65, 17.18], [4.26, 8.56, 17.84], [5.98, 10.47, 18.49], [1.49, 6.29, 19.34], [2.99, 8.09, 19.8], [1.71, 10.0, 20.46], [2.99, 11.91, 21.11], [4.48, 7.52, 21.58], [5.89, 9.54, 22.34], [4.18, 11.48, 23.08], [2.52, 7.59, 23.35], [1.33, 9.48, 24.55], [2.43, 11.58, 24.74], [0.18, 7.04, 26.67], [4.66, 8.95, 27.35], [3.26, 10.84, 26.79], [4.73, 8.65, 50.52], [3.47, 1.18, 50.15], [2.01, 0.07, 50.07], [5.93, 9.1, 49.12], [3.15, 10.87, 48.06], [3.17, 1.22, 48.16], [1.68, 12.21, 48.19], [4.6, 12.23, 48.15], [0.16, 1.22, 48.1], [0.15, 10.82, 48.16], [3.15, 9.18, 47.12], [4.83, 12.17, 46.09], [1.51, 12.17, 46.09], [0.17, 10.62, 46.08], [0.18, 1.31, 46.07], [1.52, 9.07, 46.02], [4.8, 9.06, 46.02], [3.16, 12.15, 45.01], [0.18, 1.44, 44.03], [0.18, 10.46, 44.03], [4.66, 2.85, 43.98], [1.67, 2.85, 43.98], [3.17, 10.46, 43.92], [3.17, 1.44, 43.92], [0.18, 12.16, 42.95], [1.81, 2.85, 41.93], [4.53, 2.85, 41.93], [3.17, 1.3, 41.88], [3.17, 10.6, 41.87], [4.52, 12.16, 41.82], [1.81, 12.16, 41.82], [0.18, 2.85, 40.8], [3.17, 10.75, 39.83], [3.17, 1.15, 39.83], [1.67, 12.16, 39.77], [4.66, 12.16, 39.77], [0.18, 1.16, 39.72], [0.18, 10.75, 39.72], [3.17, 9.05, 38.75], [4.8, 12.16, 37.73], [1.54, 12.16, 37.73], [0.18, 10.6, 37.68], [0.18, 1.3, 37.67], [1.54, 9.05, 37.62], [4.8, 2.85, 37.62], [3.17, 12.15, 36.6], [0.18, 1.44, 35.62], [0.18, 10.46, 35.63], [4.66, 2.85, 35.57], [1.67, 9.05, 35.57], [3.17, 10.46, 35.52], [3.17, 1.44, 35.52], [0.18, 12.16, 34.55], [1.81, 9.05, 33.52], [4.53, 9.05, 33.52], [3.17, 1.3, 33.47], [3.17, 10.6, 33.47], [4.52, 12.16, 33.42], [1.81, 12.16, 33.42], [0.18, 9.04, 32.39], [3.17, 10.73, 31.4], [3.18, 1.15, 31.39], [1.66, 12.14, 31.39], [4.69, 12.14, 31.38], [0.17, 1.11, 31.43], [0.2, 10.73, 31.32], [3.13, 9.05, 30.32], [4.92, 12.12, 29.37], [1.5, 12.12, 29.38], [0.2, 10.51, 29.24], [0.26, 1.3, 29.21], [1.55, 8.93, 29.1], [4.77, 8.98, 29.18], [3.2, 0.05, 28.59], [0.05, 10.13, 27.23], [1.68, 9.0, 26.93], [3.38, 1.51, 27.44], [4.73, 2.44, 50.52], [3.47, 7.39, 50.15], [2.01, 6.27, 50.07], [5.93, 2.9, 49.12], [3.15, 4.66, 48.06], [3.17, 7.42, 48.16], [1.68, 6.01, 48.19], [4.6, 6.03, 48.15], [0.16, 7.42, 48.1], [0.15, 4.62, 48.16], [3.15, 2.98, 47.12], [4.83, 5.96, 46.09], [1.51, 5.96, 46.09], [0.17, 4.41, 46.08], [0.18, 7.52, 46.07], [1.52, 2.86, 46.02], [4.8, 2.86, 46.02], [3.16, 5.95, 45.01], [0.18, 7.65, 44.03], [0.18, 4.26, 44.03], [4.66, 9.05, 43.98], [1.67, 9.05, 43.98], [3.17, 4.26, 43.92], [3.17, 7.65, 43.92], [0.18, 5.95, 42.95], [1.81, 9.05, 41.93], [4.53, 9.05, 41.93], [3.17, 7.5, 41.88], [3.17, 4.4, 41.87], [4.52, 5.95, 41.82], [1.81, 5.95, 41.82], [0.18, 9.05, 40.8], [3.17, 4.54, 39.83], [3.17, 7.36, 39.83], [1.67, 5.95, 39.77], [4.66, 5.95, 39.77], [0.18, 7.36, 39.72], [0.18, 4.54, 39.72], [3.17, 2.85, 38.75], [4.8, 5.95, 37.73], [1.54, 5.95, 37.73], [0.18, 4.4, 37.68], [0.18, 7.5, 37.67], [1.54, 2.85, 37.62], [4.8, 9.05, 37.62], [3.17, 5.95, 36.6], [0.18, 7.65, 35.62], [0.18, 4.26, 35.63], [4.66, 9.05, 35.57], [1.67, 2.85, 35.57], [3.17, 4.26, 35.52], [3.17, 7.65, 35.52], [0.18, 5.95, 34.55], [1.81, 2.85, 33.52], [4.53, 2.85, 33.52], [3.17, 7.5, 33.47], [3.17, 4.4, 33.47], [4.52, 5.95, 33.42], [1.81, 5.95, 33.42], [0.18, 2.84, 32.4], [3.17, 4.55, 31.43], [3.16, 7.36, 31.42], [1.67, 5.95, 31.37], [4.66, 5.95, 31.36], [0.18, 7.37, 31.27], [0.18, 4.54, 31.27], [3.2, 2.88, 30.36], [4.76, 5.9, 29.33], [1.54, 5.92, 29.34], [0.19, 4.36, 29.25], [0.18, 7.39, 29.18], [1.56, 2.86, 29.25], [4.8, 2.86, 29.17], [3.13, 6.29, 28.21], [0.03, 3.89, 27.2], [1.63, 2.47, 27.24], [3.34, 7.83, 27.05]], "relaxed_positions_A": [[5.74, 1.44, 7.67], [3.87, 2.92, 7.08], [5.64, 4.2, 8.45], [1.63, 0.43, 8.94], [3.07, 2.38, 9.22], [1.74, 4.25, 10.0], [2.99, 6.19, 10.65], [4.47, 1.78, 11.1], [0.0, 3.77, 11.95], [4.26, 5.69, 12.6], [2.99, 1.39, 13.26], [1.49, 3.41, 14.1], [2.99, 5.21, 14.57], [4.7, 0.92, 15.22], [0.0, 2.83, 15.87], [4.48, 4.64, 16.34], [2.99, 0.45, 17.18], [1.28, 2.36, 17.84], [2.99, 4.27, 18.49], [4.48, 0.08, 19.34], [0.0, 1.89, 19.8], [4.7, 3.8, 20.46], [0.0, 5.71, 21.11], [1.49, 1.31, 21.58], [2.92, 3.31, 22.43], [1.24, 5.26, 23.16], [5.03, 1.86, 23.83], [4.54, 4.47, 24.43], [0.57, 4.8, 25.72], [1.45, 1.37, 24.96], [5.08, 2.29, 27.58], [2.94, 4.35, 26.31], [2.75, 7.64, 7.67], [0.88, 9.12, 7.08], [2.65, 10.4, 8.45], [4.62, 6.63, 8.94], [0.08, 8.58, 9.22], [4.72, 10.45, 10.0], [0.0, 12.39, 10.65], [1.49, 7.98, 11.1], [2.99, 9.98, 11.95], [1.28, 11.89, 12.6], [0.0, 7.6, 13.26], [4.48, 9.61, 14.1], [0.0, 11.42, 14.57], [1.71, 7.12, 15.22], [2.99, 9.04, 15.87], [1.49, 10.84, 16.34], [0.0, 6.65, 17.18], [4.26, 8.56, 17.84], [5.98, 10.47, 18.49], [1.49, 6.29, 19.34], [2.99, 8.09, 19.8], [1.71, 10.0, 20.46], [2.99, 11.91, 21.11], [4.48, 7.52, 21.58], [5.73, 9.7, 22.36], [4.28, 11.81, 23.1], [2.66, 7.47, 23.42], [1.41, 9.42, 24.47], [2.43, 11.58, 24.65], [0.32, 7.02, 26.71], [4.76, 8.97, 27.3], [3.33, 10.82, 26.69], [4.91, 8.58, 50.53], [3.64, 1.12, 50.15], [2.18, 0.0, 50.07], [6.11, 9.04, 49.12], [3.33, 10.8, 48.07], [3.34, 1.15, 48.16], [1.85, 12.14, 48.2], [4.78, 12.17, 48.16], [0.34, 1.15, 48.11], [0.32, 10.75, 48.17], [3.33, 9.12, 47.12], [5.01, 12.1, 46.1], [1.69, 12.1, 46.09], [0.35, 10.55, 46.09], [0.36, 1.25, 46.07], [1.69, 9.0, 46.02], [4.97, 9.0, 46.03], [3.34, 12.09, 45.01], [0.36, 1.38, 44.03], [0.36, 10.4, 44.04], [4.84, 2.78, 43.98], [1.85, 2.78, 43.98], [3.34, 10.4, 43.93], [3.34, 1.38, 43.93], [0.36, 12.09, 42.96], [1.99, 2.78, 41.93], [4.7, 2.78, 41.93], [3.34, 1.23, 41.88], [3.34, 10.54, 41.88], [4.7, 12.09, 41.83], [1.99, 12.09, 41.83], [0.36, 2.78, 40.8], [3.34, 10.68, 39.83], [3.34, 1.09, 39.83], [1.85, 12.09, 39.78], [4.84, 12.09, 39.78], [0.36, 1.09, 39.72], [0.36, 10.68, 39.73], [3.34, 8.99, 38.75], [4.98, 12.09, 37.73], [1.71, 12.09, 37.73], [0.36, 10.54, 37.68], [0.36, 1.23, 37.67], [1.71, 8.99, 37.63], [4.98, 2.78, 37.62], [3.34, 12.09, 36.6], [0.36, 1.38, 35.63], [0.36, 10.4, 35.63], [4.84, 2.78, 35.58], [1.85, 8.99, 35.58], [3.34, 10.4, 35.52], [3.34, 1.38, 35.52], [0.36, 12.09, 34.55], [1.99, 8.99, 33.53], [4.7, 8.99, 33.53], [3.34, 1.23, 33.48], [3.34, 10.54, 33.47], [4.7, 12.09, 33.42], [1.99, 12.09, 33.42], [0.35, 8.98, 32.39], [3.35, 10.65, 31.41], [3.35, 1.07, 31.42], [1.85, 12.06, 31.39], [4.86, 12.06, 31.39], [0.35, 1.04, 31.43], [0.38, 10.65, 31.31], [3.28, 8.98, 30.31], [5.09, 12.06, 29.38], [1.69, 12.01, 29.37], [0.35, 10.43, 29.22], [0.47, 1.21, 29.26], [1.7, 8.85, 29.08], [4.91, 8.91, 29.14], [3.38, -0.02, 28.54], [0.17, 10.13, 27.21], [1.79, 8.99, 26.88], [3.61, 1.45, 27.33], [4.91, 2.37, 50.53], [3.64, 7.32, 50.15], [2.18, 6.21, 50.07], [6.11, 2.83, 49.12], [3.33, 4.6, 48.07], [3.34, 7.36, 48.16], [1.85, 5.94, 48.2], [4.78, 5.96, 48.16], [0.34, 7.36, 48.11], [0.32, 4.55, 48.17], [3.33, 2.91, 47.12], [5.01, 5.9, 46.1], [1.69, 5.9, 46.09], [0.35, 4.35, 46.09], [0.36, 7.45, 46.07], [1.69, 2.8, 46.02], [4.97, 2.79, 46.03], [3.34, 5.88, 45.01], [0.36, 7.58, 44.03], [0.36, 4.19, 44.04], [4.84, 8.99, 43.98], [1.85, 8.99, 43.98], [3.34, 4.19, 43.93], [3.34, 7.58, 43.93], [0.36, 5.88, 42.96], [1.99, 8.99, 41.93], [4.7, 8.99, 41.93], [3.34, 7.44, 41.88], [3.34, 4.33, 41.88], [4.7, 5.88, 41.83], [1.99, 5.88, 41.83], [0.36, 8.99, 40.8], [3.34, 4.48, 39.83], [3.34, 7.29, 39.83], [1.85, 5.89, 39.78], [4.84, 5.89, 39.78], [0.36, 7.29, 39.72], [0.36, 4.48, 39.73], [3.34, 2.78, 38.75], [4.98, 5.88, 37.73], [1.71, 5.88, 37.73], [0.36, 4.33, 37.68], [0.36, 7.44, 37.67], [1.71, 2.78, 37.63], [4.98, 8.99, 37.62], [3.34, 5.88, 36.6], [0.36, 7.58, 35.63], [0.36, 4.19, 35.63], [4.84, 8.99, 35.58], [1.85, 2.78, 35.58], [3.34, 4.19, 35.52], [3.34, 7.58, 35.52], [0.36, 5.88, 34.55], [1.99, 2.78, 33.53], [4.7, 2.78, 33.53], [3.34, 7.44, 33.48], [3.34, 4.33, 33.47], [4.7, 5.88, 33.42], [1.99, 5.88, 33.42], [0.36, 2.77, 32.4], [3.34, 4.5, 31.44], [3.34, 7.29, 31.43], [1.85, 5.9, 31.36], [4.84, 5.89, 31.36], [0.35, 7.31, 31.27], [0.37, 4.48, 31.25], [3.36, 2.81, 30.43], [4.93, 5.81, 29.31], [1.72, 5.85, 29.31], [0.36, 4.29, 29.25], [0.33, 7.32, 29.16], [1.76, 2.8, 29.25], [5.0, 2.76, 29.33], [3.33, 6.27, 28.15], [0.11, 3.69, 27.1], [1.8, 2.35, 27.18], [3.48, 7.82, 26.98]], "largest_force_eV_per_A": 0.028}, "notes_on_the_results": {"warnings": ["Alone, the slab of MgRh₂O₄ has states deep in its gap, as a face that isn't fully reconstructed does. Its bare levels, the dipole and the work may therefore be far from a real surface's, and so may the line-up where the crystals hardly bond.", "The joined cell has rearranged, moving an atom of Al in AgAlSe₂ by 2.4 Å, and another search could end elsewhere.", "The crystals have begun to react or mix, and the values include that. These atoms have lost at least half of their shortest bonds to their own crystal, and are bonded to the other: 1 Al of AgAlSe₂ (from Se to O) and 1 Se of AgAlSe₂ (from Al to Rh)."]}, "run_times": ["structure search with the learned potential PET-MAD and D3 (218 atoms): 1,106 s on 16 vCPUs (AMD EPYC).", "r²SCAN+rVV10 potentials and edges of a bulk crystal in our DFT code, 2 runs (8 to 14 atoms): 6 s each on 16 vCPUs (AMD EPYC).", "HSE06 band edges of a bulk crystal in our DFT code, 2 runs (8 to 14 atoms): 9 to 12 s each on 16 vCPUs (AMD EPYC).", "r²SCAN+rVV10 relaxation of a slab in our DFT code, 6 runs (64 to 218 atoms): 88 to 3,995 s each on 16 vCPUs (AMD EPYC, Intel Xeon).", "r²SCAN+rVV10 single point of a slab in our DFT code, 5 runs (64 to 218 atoms): 49 to 876 s each on 16 vCPUs (AMD EPYC, Intel Xeon)."]}